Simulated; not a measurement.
{"series": "Thermal ALD from [CuCl]3 and AlH3(N(CH3)3)", "what_changes": "the film or its face", "about": "These values are gathered from the members' own records, and the series may have further members that aren't given here. A pair of members is compared in the methods that have both. The methods disagree on it if two put it in opposite orders, each by more than any stated margin, and it's otherwise too close to tell if one is within that margin. Signs are counted likewise. A percentage is null where the mean size is within the margin. Agreement between methods doesn't show that they're right.", "quantities": [{"quantity": "the lowest temperature at which the film grows, limited or not, in K", "methods_and_checks": ["Our own mean-field simulations of thermal ALD on one face of the film, every 25 °C from 50 to 650 °C, with rate constants from plane-wave DFT: rev-vdW-DF2's structures and vibrations, and each functional's single points. Doses are 10 Pa of the precursor for 2 s and 100 Pa of each co-reactant for 10 s. optB88-vdW is close kin to rev-vdW-DF2, and RPBE has no dispersion, which can give a molecule a false barrier to landing. The model has only the film's own surface and buries free carbon only where a quantity says so, so it can miss the decomposition that ends a real window. It assumes that by-products never return, so that an uphill cycle can run, that a dose of Si or B limits itself, and that just one layer of a compound film can react in a cycle, and mixes freely. It also assumes that H and a co-reactant's own species don't crowd the precursor's, though in DFT's layers they do. Many windows rest on that, so a note gives rev-vdW-DF2's value with shared crowding where it differs. Each cycle has its own list of steps, whose choice can change a carbon-bearing precursor's growth hundreds of times, and decide whether there is any. A full layer can jam, since a step's products need their whole size in it, which can give a false lack of growth. Growth can be very sensitive to those sizes: making one residue 7% smaller cut one cycle's a hundredfold, and giving fragments that differ only in H their own sizes, in place of one, moved some onsets by over 200 K, in several functionals alike. Growth counts as the film's where it's near its composition, the precursor doesn't go on depositing with its residues, and no one foreign solid stays favoured, with over one atom a nm² of its foreign elements on the face, through all the doses (in unlimited growth, the precursor's) of the last cycle, or of most of the last ones where they swing. One usually is after some dose, so a real film may be impure. Growth doesn't count as self-limited where a longer dose of the precursor, or of a co-reactant with Al or Zn, was found to raise the deposit steeply, to several layers. All four functionals put every checked deposition from a halide, a carbonyl or RuO4 too far uphill, by about half of its enthalpy's mean size, so a lack of growth, or etching, may be false even where they agree. This model missed our pass mark against published processes (70% of each outcome right, and temperatures within 50 K, better than guessing their median and 75% in order). So did an earlier version, whose cases guided its changes. It ran at its own doses, on flat faces, and is fitted to no case, but wasn't built blind to any. Growth counted, self-limited or not, at any temperature that the paper tried, unless one foreign solid stayed favoured. The figures are rev-vdW-DF2's. Its new cases are too few for a pass. Of 6 processes that grew the metal, it grew it in 3, but all of those are just old cases with one more dose. In 6 that grew an oxide or a nitride, it grew no metal, but nothing else either. For 7 precursors, its temperatures of decomposition were a mean 219 K from the published ones (42% of the absolute temperature; +162 K with its sign), or 120 K (23%; +40 K) if their carbon can become graphite, against 85 K for guessing their median. Many of the published ones are only upper bounds, and one is disputed. On the old cases, which are no test of the changes, it grew the metal in 19 of the 24 that did (RPBE in 4, and rev-vdW-DF2 in 2 if every adsorbate crowds every other), and wrongly in 3 of the 11 that didn't. It was off by 78 K (16%; +58 K) in 18 lowest reported temperatures of growth, against 47 K for guessing, and by 267 K (50%; +255 K) in 8 of decomposition, or 126 K (24%; +37 K) with graphite, against 86 K. Temperatures outside 50 to 650 °C count as those ends, and without graphite 9 of the 15 precursors didn't decompose below 650 °C. Most of the processes that grew the metal burn the ligands of Ru, Rh or Ir, and none confirms the model's growth from a chloride, or of a silicide or an aluminide. The model also missed our pass mark on published processes for Co, Cu, Ni, Pt, W and four nitrides, with no silicide or aluminide among them. They were listed beforehand, but the model was then changed after runs on closely related cycles, and a few weren't calculated. In rev-vdW-DF2 it grew the metal in 13 of 15 that did (7 if every adsorbate crowds every other, and 4 in RPBE), though two of those were only a Cu precursor's own decomposition. The count stayed at 13 until more of nitrogen's steps were added, which made it 14, but that came after these results had been seen, so the gain is no test. It grew the metal in just 2 of 12 more that had been set aside as poorer tests. It grew a conducting nitride in 2 of 10 that did, and only from 450 °C. Of 28 that gave an oxide, another nitride or nothing, it wrongly grew the conductor in 11 (4 with that crowding), and nothing in 14. With O₂ or O₃ as the only co-reactant, all 12 processes of Co, Cu, Ni and W really gave oxides, but it gave the metal in 7. It was off by a mean 122 K (23% of the absolute temperature; +89 K with its sign) in 11 lowest reported temperatures of growth, most of all on the nitrides, against 79 K for guessing their median. In 11 temperatures of decomposition, many only bounds and none on Cu or Ni, it was off by 264 K (51%; +264 K), or 135 K (26%; +84 K) with graphite, against 66 K. Those figures count as 650 °C the 2 that didn't grow below that, and the 7 that didn't decompose (1 with graphite)."], "members": [{"member": "Cu(111)", "note": "None up to 923 K in rev-vdW-DF2, r²SCAN+rVV10, optB88-vdW and RPBE. With shared crowding, 723 K. The cycles already deposit from 348 K in r²SCAN+rVV10 (solid Cu9Al4), and only the favouring of that solid keeps this from counting. How much of it would form wasn't calculated. For this halide the functionals may err downhill. rev-vdW-DF2's enthalpy of 1/4 [CuCl]4(g) → Cu(s) + 1/2 Cl2(g) at 25 °C is 0.72 eV, 28% under ωB97M-V's 1.00 (which uses the metal's measured sublimation), and optB88-vdW's is near it. So their growth, above all by the precursor alone, may be false or begin too cold. AlCl or AlCl3 leaves as fast as its vapour pressure in the model allows at 50 °C in rev-vdW-DF2; 50 to 100 °C in r²SCAN+rVV10; 175 °C in optB88-vdW. That rate is an upper bound, and the pressure can be several powers of ten off, so any etching, onset or end of growth there is unsure. In rev-vdW-DF2 CuCl's dose is over 10,000 times its vapour pressure at 50 °C, so it would probably just condense there. The model doesn't let it, so any growth there may be false. At 50 °C in r²SCAN+rVV10; 100 °C in optB88-vdW the cycles don't settle, but swing, and their mean is given. Such swings need the model's uniform layer, and may not be real."}, {"member": "η₂-CuAl(001)", "note": "Perhaps lower in RPBE. With shared crowding, none. For this halide the functionals may err downhill. rev-vdW-DF2's enthalpy of 1/4 [CuCl]4(g) → Cu(s) + 1/2 Cl2(g) at 25 °C is 0.72 eV, 28% under ωB97M-V's 1.00 (which uses the metal's measured sublimation), and optB88-vdW's is near it. So their growth, above all by the precursor alone, may be false or begin too cold. Any metal from the precursor by itself grows at this compound face's rates, though it would soon cover the face, so such growth may be false. AlCl3 leaves as fast as its vapour pressure in the model allows at 50 to 100 °C in optB88-vdW. That rate is an upper bound, and the pressure can be several powers of ten off, so any etching, onset or end of growth there is unsure. In rev-vdW-DF2 CuCl's dose is over 10,000 times its vapour pressure at 50 °C, so it would probably just condense there. The model doesn't let it, so any growth there may be false. In rev-vdW-DF2 at 50 to 400 °C a dose converts or removes nearly all of the main solid in the one layer within reach, so with a deeper reach it might go on. Near or below the simulated amounts of Cl*, DFT's layers rebuild the face or react, so their saturation is unsure, and a real face may go on reacting.", "rev-vdW-DF2": 348.0, "r²SCAN+rVV10": 423.0, "optB88-vdW": 348.0, "RPBE": 323.0}, {"member": "θ-CuAl₂(001)", "note": "None up to 923 K in rev-vdW-DF2 and RPBE. For this halide the functionals may err downhill. rev-vdW-DF2's enthalpy of 1/4 [CuCl]4(g) → Cu(s) + 1/2 Cl2(g) at 25 °C is 0.72 eV, 28% under ωB97M-V's 1.00 (which uses the metal's measured sublimation), and optB88-vdW's is near it. So their growth, above all by the precursor alone, may be false or begin too cold. Any metal from the precursor by itself grows at this compound face's rates, though it would soon cover the face, so such growth may be false. No calculated solid limits how fast AlHCl2 can leave, so that volatility is assumed. AlCl3 leaves as fast as its vapour pressure in the model allows at 50 °C in rev-vdW-DF2; 50 to 100 °C in r²SCAN+rVV10; 50 to 100 °C in optB88-vdW. That rate is an upper bound, and the pressure can be several powers of ten off, so any etching, onset or end of growth there is unsure. In rev-vdW-DF2 CuCl's dose is over 10,000 times its vapour pressure at 50 °C, so it would probably just condense there. The model doesn't let it, so any growth there may be false. In rev-vdW-DF2 at 50 to 400 °C a dose converts or removes nearly all of the main solid in the one layer within reach, so with a deeper reach it might go on. Near or below the simulated amounts of Cu* and Cl*, DFT's layers rebuild the face or react, so their saturation is unsure, and a real face may go on reacting.", "r²SCAN+rVV10": 348.0, "optB88-vdW": 648.0}, {"member": "θ-CuAl₂(101)", "note": "None up to 923 K in rev-vdW-DF2 and r²SCAN+rVV10. For this halide the functionals may err downhill. rev-vdW-DF2's enthalpy of 1/4 [CuCl]4(g) → Cu(s) + 1/2 Cl2(g) at 25 °C is 0.72 eV, 28% under ωB97M-V's 1.00 (which uses the metal's measured sublimation), and optB88-vdW's is near it. So their growth, above all by the precursor alone, may be false or begin too cold. Any metal from the precursor by itself grows at this compound face's rates, though it would soon cover the face, so such growth may be false. No calculated solid limits how fast AlHCl2 can leave, so that volatility is assumed. AlCl3 leaves as fast as its vapour pressure in the model allows at 50 °C in rev-vdW-DF2; 50 to 100 °C in r²SCAN+rVV10; 50 to 100 °C in optB88-vdW. That rate is an upper bound, and the pressure can be several powers of ten off, so any etching, onset or end of growth there is unsure. In rev-vdW-DF2 CuCl's dose is over 10,000 times its vapour pressure at 50 °C, so it would probably just condense there. The model doesn't let it, so any growth there may be false. In rev-vdW-DF2 at 50 to 400 °C a dose converts or removes nearly all of the main solid in the one layer within reach, so with a deeper reach it might go on. Near or below the simulated amounts of Cu* and Cl*, DFT's layers rebuild the face or react, so their saturation is unsure, and a real face may go on reacting.", "optB88-vdW": 348.0, "RPBE": 373.0}], "agreement": {"margin": 25.0, "all methods but RPBE": {"on_each_member's_sign": {"agree": 2, "disagree": 0}, "on_each_pair's_order": {"agree": 0, "disagree": 1}}, "all methods": {"on_each_member's_sign": {"agree": 3, "disagree": 0}, "on_each_pair's_order": {"agree": 0, "disagree": 1, "too_close_to_tell": 1}}, "r²SCAN+rVV10 against optB88-vdW": {"on_each_member's_sign": {"agree": 2, "disagree": 0}, "on_each_pair's_order": {"agree": 0, "disagree": 1}, "mean_difference": -112.0, "mean_absolute_difference_as_percent_of_the_mean_size": 37.7, "mean_absolute_difference_in_changes_between_members_as_percent_of_their_mean_size": 125.0}, "RPBE against optB88-vdW": {"on_each_member's_sign": {"agree": 2, "disagree": 0}, "on_each_pair's_order": {"agree": 0, "disagree": 0, "too_close_to_tell": 1}, "mean_difference": 0.0, "mean_absolute_difference_as_percent_of_the_mean_size": 7.2, "mean_absolute_difference_in_changes_between_members_as_percent_of_their_mean_size": null}}}, {"quantity": "the lowest temperature at which the precursor by itself goes on depositing its metal, or a carbide, nitride, oxide or phosphide of it, in K", "methods_and_checks": ["Our own mean-field simulations of thermal ALD on one face of the film, every 25 °C from 50 to 650 °C, with rate constants from plane-wave DFT: rev-vdW-DF2's structures and vibrations, and each functional's single points. Doses are 10 Pa of the precursor for 2 s and 100 Pa of each co-reactant for 10 s. optB88-vdW is close kin to rev-vdW-DF2, and RPBE has no dispersion, which can give a molecule a false barrier to landing. The model has only the film's own surface and buries free carbon only where a quantity says so, so it can miss the decomposition that ends a real window. It assumes that by-products never return, so that an uphill cycle can run, that a dose of Si or B limits itself, and that just one layer of a compound film can react in a cycle, and mixes freely. It also assumes that H and a co-reactant's own species don't crowd the precursor's, though in DFT's layers they do. Many windows rest on that, so a note gives rev-vdW-DF2's value with shared crowding where it differs. Each cycle has its own list of steps, whose choice can change a carbon-bearing precursor's growth hundreds of times, and decide whether there is any. A full layer can jam, since a step's products need their whole size in it, which can give a false lack of growth. Growth can be very sensitive to those sizes: making one residue 7% smaller cut one cycle's a hundredfold, and giving fragments that differ only in H their own sizes, in place of one, moved some onsets by over 200 K, in several functionals alike. Growth counts as the film's where it's near its composition, the precursor doesn't go on depositing with its residues, and no one foreign solid stays favoured, with over one atom a nm² of its foreign elements on the face, through all the doses (in unlimited growth, the precursor's) of the last cycle, or of most of the last ones where they swing. One usually is after some dose, so a real film may be impure. Growth doesn't count as self-limited where a longer dose of the precursor, or of a co-reactant with Al or Zn, was found to raise the deposit steeply, to several layers. All four functionals put every checked deposition from a halide, a carbonyl or RuO4 too far uphill, by about half of its enthalpy's mean size, so a lack of growth, or etching, may be false even where they agree. This model missed our pass mark against published processes (70% of each outcome right, and temperatures within 50 K, better than guessing their median and 75% in order). So did an earlier version, whose cases guided its changes. It ran at its own doses, on flat faces, and is fitted to no case, but wasn't built blind to any. Growth counted, self-limited or not, at any temperature that the paper tried, unless one foreign solid stayed favoured. The figures are rev-vdW-DF2's. Its new cases are too few for a pass. Of 6 processes that grew the metal, it grew it in 3, but all of those are just old cases with one more dose. In 6 that grew an oxide or a nitride, it grew no metal, but nothing else either. For 7 precursors, its temperatures of decomposition were a mean 219 K from the published ones (42% of the absolute temperature; +162 K with its sign), or 120 K (23%; +40 K) if their carbon can become graphite, against 85 K for guessing their median. Many of the published ones are only upper bounds, and one is disputed. On the old cases, which are no test of the changes, it grew the metal in 19 of the 24 that did (RPBE in 4, and rev-vdW-DF2 in 2 if every adsorbate crowds every other), and wrongly in 3 of the 11 that didn't. It was off by 78 K (16%; +58 K) in 18 lowest reported temperatures of growth, against 47 K for guessing, and by 267 K (50%; +255 K) in 8 of decomposition, or 126 K (24%; +37 K) with graphite, against 86 K. Temperatures outside 50 to 650 °C count as those ends, and without graphite 9 of the 15 precursors didn't decompose below 650 °C. Most of the processes that grew the metal burn the ligands of Ru, Rh or Ir, and none confirms the model's growth from a chloride, or of a silicide or an aluminide. The model also missed our pass mark on published processes for Co, Cu, Ni, Pt, W and four nitrides, with no silicide or aluminide among them. They were listed beforehand, but the model was then changed after runs on closely related cycles, and a few weren't calculated. In rev-vdW-DF2 it grew the metal in 13 of 15 that did (7 if every adsorbate crowds every other, and 4 in RPBE), though two of those were only a Cu precursor's own decomposition. The count stayed at 13 until more of nitrogen's steps were added, which made it 14, but that came after these results had been seen, so the gain is no test. It grew the metal in just 2 of 12 more that had been set aside as poorer tests. It grew a conducting nitride in 2 of 10 that did, and only from 450 °C. Of 28 that gave an oxide, another nitride or nothing, it wrongly grew the conductor in 11 (4 with that crowding), and nothing in 14. With O₂ or O₃ as the only co-reactant, all 12 processes of Co, Cu, Ni and W really gave oxides, but it gave the metal in 7. It was off by a mean 122 K (23% of the absolute temperature; +89 K with its sign) in 11 lowest reported temperatures of growth, most of all on the nitrides, against 79 K for guessing their median. In 11 temperatures of decomposition, many only bounds and none on Cu or Ni, it was off by 264 K (51%; +264 K), or 135 K (26%; +84 K) with graphite, against 66 K. Those figures count as 650 °C the 2 that didn't grow below that, and the 7 that didn't decompose (1 with graphite)."], "members": [{"member": "Cu(111)", "note": "None up to 923 K in RPBE. For this halide the functionals may err downhill. rev-vdW-DF2's enthalpy of 1/4 [CuCl]4(g) → Cu(s) + 1/2 Cl2(g) at 25 °C is 0.72 eV, 28% under ωB97M-V's 1.00 (which uses the metal's measured sublimation), and optB88-vdW's is near it. So their growth, above all by the precursor alone, may be false or begin too cold. In rev-vdW-DF2 CuCl's dose is over 10,000 times its vapour pressure at 50 °C, so it would probably just condense there. The model doesn't let it, so any growth there may be false.", "rev-vdW-DF2": 773.0, "r²SCAN+rVV10": 798.0, "optB88-vdW": 798.0}, {"member": "η₂-CuAl(001)", "note": "None up to 923 K in RPBE. For this halide the functionals may err downhill. rev-vdW-DF2's enthalpy of 1/4 [CuCl]4(g) → Cu(s) + 1/2 Cl2(g) at 25 °C is 0.72 eV, 28% under ωB97M-V's 1.00 (which uses the metal's measured sublimation), and optB88-vdW's is near it. So their growth, above all by the precursor alone, may be false or begin too cold. Any metal from the precursor by itself grows at this compound face's rates, though it would soon cover the face, so such growth may be false. In rev-vdW-DF2 CuCl's dose is over 10,000 times its vapour pressure at 50 °C, so it would probably just condense there. The model doesn't let it, so any growth there may be false. Near or below the simulated amounts of Cl*, DFT's layers rebuild the face or react, so their saturation is unsure, and a real face may go on reacting.", "rev-vdW-DF2": 748.0, "r²SCAN+rVV10": 798.0, "optB88-vdW": 798.0}, {"member": "θ-CuAl₂(001)", "note": "None up to 923 K in RPBE. For this halide the functionals may err downhill. rev-vdW-DF2's enthalpy of 1/4 [CuCl]4(g) → Cu(s) + 1/2 Cl2(g) at 25 °C is 0.72 eV, 28% under ωB97M-V's 1.00 (which uses the metal's measured sublimation), and optB88-vdW's is near it. So their growth, above all by the precursor alone, may be false or begin too cold. Any metal from the precursor by itself grows at this compound face's rates, though it would soon cover the face, so such growth may be false. In rev-vdW-DF2 CuCl's dose is over 10,000 times its vapour pressure at 50 °C, so it would probably just condense there. The model doesn't let it, so any growth there may be false. Near or below the simulated amounts of Cu* and Cl*, DFT's layers rebuild the face or react, so their saturation is unsure, and a real face may go on reacting.", "rev-vdW-DF2": 748.0, "r²SCAN+rVV10": 798.0, "optB88-vdW": 798.0}, {"member": "θ-CuAl₂(101)", "note": "None up to 923 K in RPBE. For this halide the functionals may err downhill. rev-vdW-DF2's enthalpy of 1/4 [CuCl]4(g) → Cu(s) + 1/2 Cl2(g) at 25 °C is 0.72 eV, 28% under ωB97M-V's 1.00 (which uses the metal's measured sublimation), and optB88-vdW's is near it. So their growth, above all by the precursor alone, may be false or begin too cold. Any metal from the precursor by itself grows at this compound face's rates, though it would soon cover the face, so such growth may be false. In rev-vdW-DF2 CuCl's dose is over 10,000 times its vapour pressure at 50 °C, so it would probably just condense there. The model doesn't let it, so any growth there may be false. Near or below the simulated amounts of Cu* and Cl*, DFT's layers rebuild the face or react, so their saturation is unsure, and a real face may go on reacting.", "rev-vdW-DF2": 748.0, "r²SCAN+rVV10": 798.0, "optB88-vdW": 798.0}], "agreement": {"margin": 25.0, "all methods": {"on_each_member's_sign": {"agree": 4, "disagree": 0}, "on_each_pair's_order": {"agree": 0, "disagree": 0, "too_close_to_tell": 6}}, "r²SCAN+rVV10 against rev-vdW-DF2": {"on_each_member's_sign": {"agree": 4, "disagree": 0}, "on_each_pair's_order": {"agree": 0, "disagree": 0, "too_close_to_tell": 6}, "mean_difference": 43.8, "mean_absolute_difference_as_percent_of_the_mean_size": 5.8, "mean_absolute_difference_in_changes_between_members_as_percent_of_their_mean_size": null}, "optB88-vdW against rev-vdW-DF2": {"on_each_member's_sign": {"agree": 4, "disagree": 0}, "on_each_pair's_order": {"agree": 0, "disagree": 0, "too_close_to_tell": 6}, "mean_difference": 43.8, "mean_absolute_difference_as_percent_of_the_mean_size": 5.8, "mean_absolute_difference_in_changes_between_members_as_percent_of_their_mean_size": null}}}, {"quantity": "the width of the film's window of self-limited growth up to 400 °C, in K (25 for each temperature in it)", "methods_and_checks": ["Our own mean-field simulations of thermal ALD on one face of the film, every 25 °C from 50 to 650 °C, with rate constants from plane-wave DFT: rev-vdW-DF2's structures and vibrations, and each functional's single points. Doses are 10 Pa of the precursor for 2 s and 100 Pa of each co-reactant for 10 s. optB88-vdW is close kin to rev-vdW-DF2, and RPBE has no dispersion, which can give a molecule a false barrier to landing. The model has only the film's own surface and buries free carbon only where a quantity says so, so it can miss the decomposition that ends a real window. It assumes that by-products never return, so that an uphill cycle can run, that a dose of Si or B limits itself, and that just one layer of a compound film can react in a cycle, and mixes freely. It also assumes that H and a co-reactant's own species don't crowd the precursor's, though in DFT's layers they do. Many windows rest on that, so a note gives rev-vdW-DF2's value with shared crowding where it differs. Each cycle has its own list of steps, whose choice can change a carbon-bearing precursor's growth hundreds of times, and decide whether there is any. A full layer can jam, since a step's products need their whole size in it, which can give a false lack of growth. Growth can be very sensitive to those sizes: making one residue 7% smaller cut one cycle's a hundredfold, and giving fragments that differ only in H their own sizes, in place of one, moved some onsets by over 200 K, in several functionals alike. Growth counts as the film's where it's near its composition, the precursor doesn't go on depositing with its residues, and no one foreign solid stays favoured, with over one atom a nm² of its foreign elements on the face, through all the doses (in unlimited growth, the precursor's) of the last cycle, or of most of the last ones where they swing. One usually is after some dose, so a real film may be impure. Growth doesn't count as self-limited where a longer dose of the precursor, or of a co-reactant with Al or Zn, was found to raise the deposit steeply, to several layers. All four functionals put every checked deposition from a halide, a carbonyl or RuO4 too far uphill, by about half of its enthalpy's mean size, so a lack of growth, or etching, may be false even where they agree. This model missed our pass mark against published processes (70% of each outcome right, and temperatures within 50 K, better than guessing their median and 75% in order). So did an earlier version, whose cases guided its changes. It ran at its own doses, on flat faces, and is fitted to no case, but wasn't built blind to any. Growth counted, self-limited or not, at any temperature that the paper tried, unless one foreign solid stayed favoured. The figures are rev-vdW-DF2's. Its new cases are too few for a pass. Of 6 processes that grew the metal, it grew it in 3, but all of those are just old cases with one more dose. In 6 that grew an oxide or a nitride, it grew no metal, but nothing else either. For 7 precursors, its temperatures of decomposition were a mean 219 K from the published ones (42% of the absolute temperature; +162 K with its sign), or 120 K (23%; +40 K) if their carbon can become graphite, against 85 K for guessing their median. Many of the published ones are only upper bounds, and one is disputed. On the old cases, which are no test of the changes, it grew the metal in 19 of the 24 that did (RPBE in 4, and rev-vdW-DF2 in 2 if every adsorbate crowds every other), and wrongly in 3 of the 11 that didn't. It was off by 78 K (16%; +58 K) in 18 lowest reported temperatures of growth, against 47 K for guessing, and by 267 K (50%; +255 K) in 8 of decomposition, or 126 K (24%; +37 K) with graphite, against 86 K. Temperatures outside 50 to 650 °C count as those ends, and without graphite 9 of the 15 precursors didn't decompose below 650 °C. Most of the processes that grew the metal burn the ligands of Ru, Rh or Ir, and none confirms the model's growth from a chloride, or of a silicide or an aluminide. The model also missed our pass mark on published processes for Co, Cu, Ni, Pt, W and four nitrides, with no silicide or aluminide among them. They were listed beforehand, but the model was then changed after runs on closely related cycles, and a few weren't calculated. In rev-vdW-DF2 it grew the metal in 13 of 15 that did (7 if every adsorbate crowds every other, and 4 in RPBE), though two of those were only a Cu precursor's own decomposition. The count stayed at 13 until more of nitrogen's steps were added, which made it 14, but that came after these results had been seen, so the gain is no test. It grew the metal in just 2 of 12 more that had been set aside as poorer tests. It grew a conducting nitride in 2 of 10 that did, and only from 450 °C. Of 28 that gave an oxide, another nitride or nothing, it wrongly grew the conductor in 11 (4 with that crowding), and nothing in 14. With O₂ or O₃ as the only co-reactant, all 12 processes of Co, Cu, Ni and W really gave oxides, but it gave the metal in 7. It was off by a mean 122 K (23% of the absolute temperature; +89 K with its sign) in 11 lowest reported temperatures of growth, most of all on the nitrides, against 79 K for guessing their median. In 11 temperatures of decomposition, many only bounds and none on Cu or Ni, it was off by 264 K (51%; +264 K), or 135 K (26%; +84 K) with graphite, against 66 K. Those figures count as 650 °C the 2 that didn't grow below that, and the 7 that didn't decompose (1 with graphite)."], "members": [{"member": "Cu(111)", "note": "For this halide the functionals may err downhill. rev-vdW-DF2's enthalpy of 1/4 [CuCl]4(g) → Cu(s) + 1/2 Cl2(g) at 25 °C is 0.72 eV, 28% under ωB97M-V's 1.00 (which uses the metal's measured sublimation), and optB88-vdW's is near it. So their growth, above all by the precursor alone, may be false or begin too cold. AlCl or AlCl3 leaves as fast as its vapour pressure in the model allows at 50 °C in rev-vdW-DF2; 50 to 100 °C in r²SCAN+rVV10; 175 °C in optB88-vdW. That rate is an upper bound, and the pressure can be several powers of ten off, so any etching, onset or end of growth there is unsure. In rev-vdW-DF2 CuCl's dose is over 10,000 times its vapour pressure at 50 °C, so it would probably just condense there. The model doesn't let it, so any growth there may be false. At 50 °C in r²SCAN+rVV10; 100 °C in optB88-vdW the cycles don't settle, but swing, and their mean is given. Such swings need the model's uniform layer, and may not be real.", "rev-vdW-DF2": 0.0, "r²SCAN+rVV10": 0.0, "optB88-vdW": 0.0, "RPBE": 0.0}, {"member": "η₂-CuAl(001)", "note": "For this halide the functionals may err downhill. rev-vdW-DF2's enthalpy of 1/4 [CuCl]4(g) → Cu(s) + 1/2 Cl2(g) at 25 °C is 0.72 eV, 28% under ωB97M-V's 1.00 (which uses the metal's measured sublimation), and optB88-vdW's is near it. So their growth, above all by the precursor alone, may be false or begin too cold. Any metal from the precursor by itself grows at this compound face's rates, though it would soon cover the face, so such growth may be false. AlCl3 leaves as fast as its vapour pressure in the model allows at 50 to 100 °C in optB88-vdW. That rate is an upper bound, and the pressure can be several powers of ten off, so any etching, onset or end of growth there is unsure. In rev-vdW-DF2 CuCl's dose is over 10,000 times its vapour pressure at 50 °C, so it would probably just condense there. The model doesn't let it, so any growth there may be false. In rev-vdW-DF2 at 50 to 400 °C a dose converts or removes nearly all of the main solid in the one layer within reach, so with a deeper reach it might go on. Near or below the simulated amounts of Cl*, DFT's layers rebuild the face or react, so their saturation is unsure, and a real face may go on reacting.", "rev-vdW-DF2": 0.0, "r²SCAN+rVV10": 0.0, "optB88-vdW": 0.0, "RPBE": 0.0}, {"member": "θ-CuAl₂(001)", "note": "For this halide the functionals may err downhill. rev-vdW-DF2's enthalpy of 1/4 [CuCl]4(g) → Cu(s) + 1/2 Cl2(g) at 25 °C is 0.72 eV, 28% under ωB97M-V's 1.00 (which uses the metal's measured sublimation), and optB88-vdW's is near it. So their growth, above all by the precursor alone, may be false or begin too cold. Any metal from the precursor by itself grows at this compound face's rates, though it would soon cover the face, so such growth may be false. No calculated solid limits how fast AlHCl2 can leave, so that volatility is assumed. AlCl3 leaves as fast as its vapour pressure in the model allows at 50 °C in rev-vdW-DF2; 50 to 100 °C in r²SCAN+rVV10; 50 to 100 °C in optB88-vdW. That rate is an upper bound, and the pressure can be several powers of ten off, so any etching, onset or end of growth there is unsure. In rev-vdW-DF2 CuCl's dose is over 10,000 times its vapour pressure at 50 °C, so it would probably just condense there. The model doesn't let it, so any growth there may be false. In rev-vdW-DF2 at 50 to 400 °C a dose converts or removes nearly all of the main solid in the one layer within reach, so with a deeper reach it might go on. Near or below the simulated amounts of Cu* and Cl*, DFT's layers rebuild the face or react, so their saturation is unsure, and a real face may go on reacting.", "rev-vdW-DF2": 0.0, "r²SCAN+rVV10": 0.0, "optB88-vdW": 0.0, "RPBE": 0.0}, {"member": "θ-CuAl₂(101)", "note": "For this halide the functionals may err downhill. rev-vdW-DF2's enthalpy of 1/4 [CuCl]4(g) → Cu(s) + 1/2 Cl2(g) at 25 °C is 0.72 eV, 28% under ωB97M-V's 1.00 (which uses the metal's measured sublimation), and optB88-vdW's is near it. So their growth, above all by the precursor alone, may be false or begin too cold. Any metal from the precursor by itself grows at this compound face's rates, though it would soon cover the face, so such growth may be false. No calculated solid limits how fast AlHCl2 can leave, so that volatility is assumed. AlCl3 leaves as fast as its vapour pressure in the model allows at 50 °C in rev-vdW-DF2; 50 to 100 °C in r²SCAN+rVV10; 50 to 100 °C in optB88-vdW. That rate is an upper bound, and the pressure can be several powers of ten off, so any etching, onset or end of growth there is unsure. In rev-vdW-DF2 CuCl's dose is over 10,000 times its vapour pressure at 50 °C, so it would probably just condense there. The model doesn't let it, so any growth there may be false. In rev-vdW-DF2 at 50 to 400 °C a dose converts or removes nearly all of the main solid in the one layer within reach, so with a deeper reach it might go on. Near or below the simulated amounts of Cu* and Cl*, DFT's layers rebuild the face or react, so their saturation is unsure, and a real face may go on reacting.", "rev-vdW-DF2": 0.0, "r²SCAN+rVV10": 0.0, "optB88-vdW": 0.0, "RPBE": 0.0}], "agreement": {"margin": 25.0, "all methods but RPBE": {"on_each_member's_sign": {"agree": 0, "disagree": 0, "too_close_to_tell": 4}, "on_each_pair's_order": {"agree": 0, "disagree": 0, "too_close_to_tell": 6}}, "all methods": {"on_each_member's_sign": {"agree": 0, "disagree": 0, "too_close_to_tell": 4}, "on_each_pair's_order": {"agree": 0, "disagree": 0, "too_close_to_tell": 6}}, "r²SCAN+rVV10 against rev-vdW-DF2": {"on_each_member's_sign": {"agree": 0, "disagree": 0, "too_close_to_tell": 4}, "on_each_pair's_order": {"agree": 0, "disagree": 0, "too_close_to_tell": 6}, "mean_difference": 0.0, "mean_absolute_difference_as_percent_of_the_mean_size": null, "mean_absolute_difference_in_changes_between_members_as_percent_of_their_mean_size": null}, "optB88-vdW against rev-vdW-DF2": {"on_each_member's_sign": {"agree": 0, "disagree": 0, "too_close_to_tell": 4}, "on_each_pair's_order": {"agree": 0, "disagree": 0, "too_close_to_tell": 6}, "mean_difference": 0.0, "mean_absolute_difference_as_percent_of_the_mean_size": null, "mean_absolute_difference_in_changes_between_members_as_percent_of_their_mean_size": null}, "RPBE against rev-vdW-DF2": {"on_each_member's_sign": {"agree": 0, "disagree": 0, "too_close_to_tell": 4}, "on_each_pair's_order": {"agree": 0, "disagree": 0, "too_close_to_tell": 6}, "mean_difference": 0.0, "mean_absolute_difference_as_percent_of_the_mean_size": null, "mean_absolute_difference_in_changes_between_members_as_percent_of_their_mean_size": null}}}]}